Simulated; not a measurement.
{"series": "Pairs of an interstitial H with a defect on a site of Ga in In0.5Ga0.5As ordered in (001) planes, at the charge 0", "what_changes": "the partner", "about": "These values are gathered from the members' own records, and the series may have further members that aren't given here. A pair of members is compared in the methods that have both. The methods disagree on it if two put it in opposite orders, each by more than any stated margin, and it's otherwise too close to tell if one is within that margin. Signs are counted likewise. A percentage is null where the mean size is within the margin. Agreement between methods doesn't show that they're right.", "quantities": [{"quantity": "the relaxation volume, in Å³", "methods_and_checks": ["Plane-wave PAW DFT, from supercells' stresses, with each method on its own lattice. Against measurements, and as a share of their mean size, HSE06 missed the volumes of 12 dopants in Si, Ge, GaAs and diamond by 20% on average, the pressure shifts of 16 levels in Si, Ge, GaAs and InP by 19%, and the traceless dipoles of 6 defects in Si and diamond by 26%, with every clear sign right. Most of those levels' shifts are largely the band's own. No other host was checked, and so no oxide or nitride."], "members": [{"member": "Be on a site of Ga", "HSE06": -0.5, "DD-r²SCAN": 0.0, "r²SCAN": -0.3}, {"member": "Si on a site of Ga", "HSE06": -1.0, "DD-r²SCAN": -0.4, "r²SCAN": -0.4}, {"member": "Zn on a site of Ga", "HSE06": 11.8, "DD-r²SCAN": 10.9, "r²SCAN": 10.7}, {"member": "a vacancy of Ga", "HSE06": -0.9, "DD-r²SCAN": -4.3, "r²SCAN": -5.8}], "agreement": {"margin": 0.7, "all methods": {"on_each_member's_sign": {"agree": 2, "disagree": 0, "too_close_to_tell": 2}, "on_each_pair's_order": {"agree": 3, "disagree": 0, "too_close_to_tell": 3}}, "DD-r²SCAN against HSE06": {"on_each_member's_sign": {"agree": 2, "disagree": 0, "too_close_to_tell": 2}, "on_each_pair's_order": {"agree": 3, "disagree": 0, "too_close_to_tell": 3}, "mean_difference": -0.8, "mean_absolute_difference_as_percent_of_the_mean_size": 38.0, "mean_absolute_difference_in_changes_between_members_as_percent_of_their_mean_size": 34.5}, "r²SCAN against HSE06": {"on_each_member's_sign": {"agree": 2, "disagree": 0, "too_close_to_tell": 2}, "on_each_pair's_order": {"agree": 3, "disagree": 0, "too_close_to_tell": 3}, "mean_difference": -1.3, "mean_absolute_difference_as_percent_of_the_mean_size": 47.9, "mean_absolute_difference_in_changes_between_members_as_percent_of_their_mean_size": 45.9}}}]}